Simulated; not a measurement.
{"material": "P6₃/mmc BaAgP(0001) on I4/mmm Bi₂O₂Te(103)", "family": "junctions of semiconductors and insulators", "design": {"substrate": "Bi2O2Te", "film": "BaAgP", "fit": 1}, "method": "One abrupt interface between two stoichiometric slabs in vacuum, at 0 K, with the film strained to the substrate. Indices are on the axes of each space group's standard setting. Each crystal was relaxed beforehand in r²SCAN+rVV10 in VASP. The learned potential PET-MAD ranked its faces and endings, and with D3 chose the arrangement, and but for magnetic metals and some other magnets set the film's thinning and inner displacements and each slab's far face, which DFT holds as they are. r²SCAN+rVV10 in our DFT code (PAW, 480 eV, dipole correction) relaxed up to 6 Å on each side of the interface, and the same atoms of each slab alone, for up to three pairs of endings. The values are those of the pair with the highest work of separation less the cost of its two cuts, which is the potential's less what the bare slabs gain in DFT. Band edges are those of the unstrained bulk crystals in HSE06, plus any spin–orbit shift, lined up by the atoms' potentials in each slab's middle, and followed to the interface along any field there. The spin–orbit shifts of Bi₂O₂Te are HSE06's own, on that build. They're how far the whole zone's edges move, against the mean potential, when the coupling is turned on. The spin–orbit shifts of BaAgP are from r²SCAN in VASP.", "check_against_measurements": {"summary": "The valence offsets were compared with published measurements on 103 pairs, whatever face was measured, and the conduction offsets on 40, many of them derived from measured gaps. They were 0.91 and 0.93 eV off (root mean square). Half of the valence offsets were within 0.38 eV, but 19 missed by over 1 eV, and the worst by 3.9 eV. Sorted afterwards, those with a face that is said to be made neutral by a partly filled plane, or with a warning of a field, did no better than predicting no change, and those with a gap of over 6 eV were about 1.2 eV off. The work and the dipole are unchecked. About a fifth of the library was added after this comparison: most of its magnets, ordered alloys and semimetals, every crystal of over 24 atoms, and those with Pr, Nd or a noble gas.", "properties": {"valence offset": {"bar": "missed, with a mean error in a change of 0.92 eV, against a bar of 0.35 and 1.76 for predicting no change", "least_change_taken_as_resolved": "0.95 eV"}, "conduction offset": {"bar": "missed, with a mean error in a change of 0.70 eV, against a bar of 0.35 and 1.42 for predicting no change", "least_change_taken_as_resolved": "0.95 eV"}}}, "known_limit": "Our DFT code often warns that a k-mesh, which is shifted off Γ, lacks the crystal's symmetry. For 107 bulk crystals with that warning, the HSE06 gaps were within 0.1 eV of VASP's. Its effect on the slabs is untested.", "warnings": ["Nothing tests how far the two crystals would react in time, or whether this interface could be grown. Other faces, endings or oxygen contents can give very different values."], "caution": "Some of these results are doubtful; see the notes after them.", "substrate": {"formula": "Bi2O2Te", "space_group": "I4/mmm", "lattice_lengths_A": [3.98, 3.98, 12.696], "face": "(103)", "cells_in_the_ending": 1, "outer_planes_before_relaxing": "O, Bi₂Te at 0.7 Å, O at 1.4 Å, O at 2.9 Å", "on_the_relaxed_bare_face": "each element's outermost atom lies at a depth of 0.0 Å for O, 0.6 Å for Bi and 0.7 Å for Te", "hse06_gap_eV": 0.1, "r2scan_rvv10_gap_without_spin_orbit_coupling_eV": 0.18, "spin_orbit_coupling_included": true, "bare_ionisation_energy_eV": 4.71, "bare_electron_affinity_eV": 4.61}, "film": {"formula": "BaAgP", "space_group": "P6_3/mmc", "lattice_lengths_A": [4.484, 4.484, 8.865], "face": "(0001)", "cells_in_the_ending": 2, "outer_planes_before_relaxing": "Ba, Ag₂P₂ at 2.2 Å", "on_the_relaxed_bare_face": "each element's outermost atom lies at a depth of 0.0 Å for Ba, 1.6 Å for Ag and 1.7 Å for P", "note": "The lattice lengths are the unstrained crystal's, and the bare levels the strained film's.", "hse06_gap_eV": 0.73, "r2scan_rvv10_gap_without_spin_orbit_coupling_eV": 0.39, "spin_orbit_coupling_included": true, "bare_ionisation_energy_eV": 1.63, "bare_electron_affinity_eV": 0.9}, "fit": "6 cells of BaAgP(0001) on 3 of Bi₂O₂Te(103), with [1-210] along [3-1-1], in 104.0 Å² and 210 atoms; the film is strained by +1.6% and −2.0% in the plane and +0.3% along its normal", "values": {"valence_offset_eV": null, "conduction_offset_eV": null, "work_of_separation_J_per_m2": 0.73, "shortest_distance_across_A": 2.53, "interface_dipole_eV": null, "alignment": null}, "standard_errors": {"valence_offset_eV": null, "conduction_offset_eV": null, "interface_dipole_eV": null}, "definitions": {"valence_offset_eV": "The film's valence edge less the substrate's.", "conduction_offset_eV": "The film's conduction edge less the substrate's.", "work_of_separation_J_per_m2": "The energy to part the interface into two relaxed slabs, with the film still strained.", "shortest_distance_across_A": "The shortest distance between an atom of the substrate and one of the film.", "interface_dipole_eV": "How far joining raises the film's levels against the substrate's, from where a common vacuum level puts them.", "standard_errors": "Rough allowances for tied endings, a field in a slab, charge in r²SCAN's bands or a semimetal's gap on the k-mesh. They aren't statistical, and leave out the method's own error."}, "search": ["the learned potential PET-MAD, with D3's dispersion, relaxed 32 placings, and has a work of separation of 0.81 J/m² for this one", "Bi₂O₂Te ends, before relaxing and in one cell of its face, in O, Bi₂Te at 0.7 Å, O at 1.4 Å, O at 2.9 Å", "BaAgP(0001) is made neutral by a partly filled outer plane, and ends, before relaxing and in 2 cells of its face, in Ba, Ag₂P₂ at 2.2 Å"], "other_endings": [], "bonding": "shortest distance across 2.53 Å (Ba–O, the film's atom first); contacts within 1.17 times their covalent radii and 0.7 Å of both atoms' shortest: Ba–O 2.9 per nm² at 2.53–2.77 Å, Ba–Te 1.0 per nm² at 3.44 Å, Ba–Bi 1.0 per nm² at 4.11 Å", "structure": {"cell_A": [[1.99, 8.714, 0.0], [-11.939, 0.0, 0.0], [0.0, 0.0, 60.48]], "symbols": "O Bi Te Bi O O Bi Te Bi O O Bi Te Bi O O Bi Te Bi O O Bi Te Bi O O Bi Te Bi O O Bi Te Bi O O Bi Te Bi O O Bi Te Bi O O Bi Te Bi O O Bi Te Bi O O Bi Te Bi O O Bi Te Bi O O Bi Te Bi O O Bi Te Bi O O Bi Te Bi O O Bi Te Bi O O Bi Te Bi O O Bi Te Bi O O Bi Te Bi O O Bi Te Bi O O Bi Te Bi O O Bi Te Bi O O Bi Te Bi O Ba Ag P Ag P Ba Ba Ag P Ag P Ba Ba Ag P Ag P Ba Ba Ag P Ag P Ba Ba Ag P Ag P Ba Ba Ag P Ag P Ba Ba Ag P Ag P Ba Ba Ag P Ag P Ba Ba Ag P Ag P Ba Ba Ag P Ag P Ba Ba Ag P Ag P Ba Ba Ag P Ag P Ba Ba Ag P Ag P Ba Ba Ag P Ag P Ba Ba Ag P Ag P Ba", "substrate_atoms": 120, "positions_from_the_learned_potential_A": [[-5.98, 6.61, 7.45], [-5.98, 4.42, 7.97], [-7.97, 1.73, 8.07], [-7.99, 7.45, 8.23], [-7.97, 5.28, 8.76], [-5.97, 4.04, 10.17], [-5.97, 1.73, 10.62], [-5.96, 7.67, 10.86], [-7.96, 4.84, 11.11], [-7.96, 2.67, 11.62], [-5.97, 1.24, 13.04], [-7.96, 7.7, 13.65], [-5.97, 4.92, 13.76], [-7.96, 2.14, 13.88], [-5.97, 8.59, 14.49], [-7.96, 7.23, 15.94], [-7.96, 4.97, 16.55], [-5.97, 2.19, 16.66], [-5.97, 8.12, 16.78], [-5.97, 5.87, 17.39], [-7.96, 4.5, 18.84], [-7.96, 2.24, 19.44], [-7.96, 8.18, 19.56], [-5.97, 5.4, 19.68], [-5.97, 3.14, 20.29], [-7.96, 1.78, 21.74], [-5.97, 8.23, 22.34], [-7.96, 5.45, 22.46], [-5.97, 2.67, 22.58], [-5.97, 0.41, 23.19], [-5.97, 7.75, 24.64], [-5.97, 5.51, 25.07], [-7.97, 2.71, 25.41], [-7.97, 8.61, 25.46], [-7.95, 6.36, 26.07], [-5.91, 5.0, 27.41], [-5.83, 2.88, 28.04], [-5.94, 8.68, 28.25], [-7.94, 5.85, 28.25], [-7.8, 3.64, 28.83], [-2.0, 6.61, 7.45], [-2.0, 4.42, 7.97], [-3.99, 1.73, 8.07], [-4.01, 7.45, 8.23], [-3.99, 5.28, 8.76], [-1.99, 4.04, 10.17], [-1.99, 1.73, 10.62], [-1.98, 7.67, 10.86], [-3.98, 4.84, 11.11], [-3.98, 2.67, 11.62], [-1.99, 1.24, 13.04], [-3.98, 7.7, 13.65], [-1.99, 4.92, 13.76], [-3.98, 2.14, 13.88], [-1.99, 8.59, 14.49], [-3.98, 7.23, 15.94], [-3.98, 4.97, 16.55], [-1.99, 2.19, 16.66], [-1.99, 8.12, 16.78], [-1.99, 5.87, 17.39], [-3.98, 4.5, 18.84], [-3.98, 2.24, 19.44], [-3.98, 8.18, 19.56], [-1.99, 5.4, 19.68], [-1.99, 3.14, 20.29], [-3.98, 1.78, 21.74], [-1.99, 8.23, 22.34], [-3.98, 5.45, 22.46], [-1.99, 2.67, 22.58], [-1.99, 0.41, 23.19], [-1.96, 7.75, 24.66], [-1.93, 5.48, 25.16], [-4.03, 2.66, 25.35], [-3.95, 8.65, 25.44], [-3.97, 6.39, 26.01], [-2.06, 5.0, 27.46], [-2.1, 2.87, 28.15], [-1.97, 8.44, 28.5], [-3.96, 6.02, 28.16], [-4.01, 3.69, 29.03], [-9.96, 6.61, 7.45], [-9.96, 4.42, 7.97], [-0.01, 1.73, 8.07], [-0.03, 7.45, 8.23], [-0.01, 5.28, 8.76], [-9.95, 4.04, 10.17], [-9.95, 1.73, 10.62], [-9.94, 7.67, 10.86], [-0.0, 4.84, 11.11], [0.0, 2.67, 11.62], [-9.95, 1.24, 13.04], [-0.0, 7.7, 13.65], [-9.95, 4.92, 13.76], [0.0, 2.14, 13.88], [-9.95, 8.59, 14.49], [-0.0, 7.23, 15.94], [-0.0, 4.97, 16.55], [-9.95, 2.19, 16.66], [-9.95, 8.12, 16.78], [-9.95, 5.87, 17.39], [0.0, 4.5, 18.84], [-0.0, 2.24, 19.44], [0.0, 8.18, 19.56], [-9.95, 5.4, 19.68], [-9.95, 3.14, 20.29], [0.0, 1.78, 21.74], [-9.95, 8.23, 22.34], [-0.0, 5.45, 22.46], [-9.95, 2.67, 22.58], [-9.95, 0.41, 23.19], [-9.96, 7.75, 24.66], [-9.98, 5.5, 25.18], [0.01, 2.71, 25.53], [-0.01, 8.71, 25.44], [0.01, 6.41, 26.12], [-9.86, 4.96, 27.51], [-9.58, 2.77, 27.92], [-9.92, 8.42, 28.44], [0.0, 6.26, 28.31], [-1.06, 3.44, 29.84], [-7.22, 3.22, 53.03], [-7.95, 5.68, 51.12], [-6.49, 0.75, 51.32], [-3.86, 6.91, 51.39], [-5.54, 5.08, 50.99], [-7.29, 3.14, 48.96], [-6.25, 7.57, 48.99], [-6.5, 0.75, 46.75], [-8.04, 5.58, 46.75], [-5.5, 5.11, 46.75], [-3.73, 7.04, 46.75], [-7.27, 3.17, 44.53], [-6.27, 7.53, 44.53], [-8.04, 5.59, 42.3], [-6.49, 0.76, 42.3], [-3.73, 7.04, 42.3], [-5.5, 5.12, 42.3], [-7.27, 3.17, 40.08], [-6.27, 7.53, 40.08], [-6.5, 0.75, 37.86], [-8.04, 5.58, 37.86], [-5.5, 5.11, 37.86], [-3.73, 7.04, 37.86], [-7.25, 3.21, 35.55], [-6.29, 7.5, 35.58], [-8.16, 5.5, 33.22], [-6.55, 0.71, 33.59], [-3.62, 7.1, 33.4], [-5.49, 5.12, 33.38], [-6.26, 7.6, 31.49], [-10.54, 6.12, 53.03], [0.67, 8.59, 51.12], [-9.8, 3.65, 51.32], [-9.17, 1.1, 51.39], [-8.85, 7.98, 50.99], [1.33, 6.04, 48.96], [0.38, 1.76, 48.99], [-9.81, 3.66, 46.75], [0.58, 8.49, 46.75], [-8.82, 8.01, 46.75], [-9.04, 1.23, 46.75], [1.35, 6.08, 44.53], [0.36, 1.72, 44.53], [0.58, 8.5, 42.3], [-9.81, 3.66, 42.3], [-9.04, 1.23, 42.3], [-8.81, 8.02, 42.3], [1.35, 6.08, 40.08], [0.36, 1.72, 40.08], [-9.81, 3.66, 37.86], [0.58, 8.49, 37.86], [-8.82, 8.01, 37.86], [-9.04, 1.23, 37.86], [1.39, 6.13, 35.57], [0.34, 1.69, 35.58], [0.51, 8.41, 33.26], [-9.84, 3.65, 33.62], [-9.0, 1.33, 33.43], [-8.79, 8.04, 33.39], [0.29, 1.85, 31.29], [-3.9, 0.31, 53.03], [-4.63, 2.78, 51.12], [-1.18, 6.56, 51.32], [-0.54, 4.0, 51.39], [-2.22, 2.17, 50.99], [-3.97, 0.23, 48.96], [-2.93, 4.66, 48.99], [-1.19, 6.56, 46.75], [-4.73, 2.68, 46.75], [-2.18, 2.2, 46.75], [-0.41, 4.13, 46.75], [-3.95, 0.27, 44.53], [-2.96, 4.62, 44.53], [-4.73, 2.69, 42.3], [-1.19, 6.57, 42.3], [-0.41, 4.14, 42.3], [-2.18, 2.21, 42.3], [-3.95, 0.27, 40.08], [-2.96, 4.62, 40.08], [-1.19, 6.56, 37.86], [-4.73, 2.68, 37.86], [-2.18, 2.2, 37.86], [-0.41, 4.13, 37.86], [-3.94, 0.31, 35.55], [-2.99, 4.6, 35.58], [-4.87, 2.59, 33.22], [-1.2, 6.55, 33.64], [-0.33, 4.22, 33.49], [-2.15, 2.2, 33.49], [-2.84, 4.5, 31.39]], "relaxed_positions_A": [[-5.98, 6.61, 7.45], [-5.98, 4.42, 7.97], [-7.97, 1.73, 8.07], [-7.99, 7.45, 8.23], [-7.97, 5.28, 8.76], [-5.97, 4.04, 10.17], [-5.97, 1.73, 10.62], [-5.96, 7.67, 10.86], [-7.96, 4.84, 11.11], [-7.96, 2.67, 11.62], [-5.97, 1.24, 13.04], [-7.96, 7.7, 13.65], [-5.97, 4.92, 13.76], [-7.96, 2.14, 13.88], [-5.97, 8.59, 14.49], [-7.96, 7.23, 15.94], [-7.96, 4.97, 16.55], [-5.97, 2.19, 16.66], [-5.97, 8.12, 16.78], [-5.97, 5.87, 17.39], [-7.96, 4.5, 18.84], [-7.96, 2.24, 19.44], [-7.96, 8.18, 19.56], [-5.97, 5.4, 19.68], [-5.97, 3.14, 20.29], [-7.96, 1.78, 21.74], [-5.97, 8.23, 22.34], [-7.96, 5.45, 22.46], [-5.97, 2.67, 22.58], [-5.97, 0.41, 23.19], [-5.96, 7.78, 24.62], [-6.0, 5.53, 25.09], [-7.86, 2.7, 25.27], [-7.97, 8.72, 25.51], [-7.95, 6.38, 26.07], [-5.93, 5.03, 27.38], [-5.92, 2.88, 27.97], [-5.95, 8.69, 28.23], [-7.96, 5.86, 28.23], [-7.81, 3.66, 28.79], [-2.0, 6.61, 7.45], [-2.0, 4.42, 7.97], [-3.99, 1.73, 8.07], [-4.01, 7.45, 8.23], [-3.99, 5.28, 8.76], [-1.99, 4.04, 10.17], [-1.99, 1.73, 10.62], [-1.98, 7.67, 10.86], [-3.98, 4.84, 11.11], [-3.98, 2.67, 11.62], [-1.99, 1.24, 13.04], [-3.98, 7.7, 13.65], [-1.99, 4.92, 13.76], [-3.98, 2.14, 13.88], [-1.99, 8.59, 14.49], [-3.98, 7.23, 15.94], [-3.98, 4.97, 16.55], [-1.99, 2.19, 16.66], [-1.99, 8.12, 16.78], [-1.99, 5.87, 17.39], [-3.98, 4.5, 18.84], [-3.98, 2.24, 19.44], [-3.98, 8.18, 19.56], [-1.99, 5.4, 19.68], [-1.99, 3.14, 20.29], [-3.98, 1.78, 21.74], [-1.99, 8.23, 22.34], [-3.98, 5.45, 22.46], [-1.99, 2.67, 22.58], [-1.99, 0.41, 23.19], [-1.94, 7.76, 24.64], [-1.95, 5.51, 25.2], [-3.99, 2.68, 25.31], [-3.98, 8.7, 25.44], [-3.97, 6.39, 26.02], [-2.05, 5.02, 27.48], [-2.15, 2.89, 28.17], [-1.97, 8.45, 28.45], [-3.98, 6.04, 28.16], [-4.06, 3.73, 28.98], [-9.96, 6.61, 7.45], [-9.96, 4.42, 7.97], [-0.01, 1.73, 8.07], [-0.03, 7.45, 8.23], [-0.01, 5.28, 8.76], [-9.95, 4.04, 10.17], [-9.95, 1.73, 10.62], [-9.94, 7.67, 10.86], [-0.0, 4.84, 11.11], [0.0, 2.67, 11.62], [-9.95, 1.24, 13.04], [0.0, 7.7, 13.65], [-9.95, 4.92, 13.76], [0.0, 2.14, 13.88], [-9.95, 8.59, 14.49], [0.0, 7.23, 15.94], [0.0, 4.97, 16.55], [-9.95, 2.19, 16.66], [-9.95, 8.12, 16.78], [-9.95, 5.87, 17.39], [0.0, 4.5, 18.84], [0.0, 2.24, 19.44], [0.0, 8.18, 19.56], [-9.95, 5.4, 19.68], [-9.95, 3.14, 20.29], [0.0, 1.78, 21.74], [-9.95, 8.23, 22.34], [0.0, 5.45, 22.46], [-9.95, 2.67, 22.58], [-9.95, 0.41, 23.19], [-9.96, 7.77, 24.66], [-9.96, 5.5, 25.25], [0.04, 2.71, 25.49], [0.01, 8.72, 25.46], [0.02, 6.39, 26.15], [-9.85, 4.98, 27.49], [-9.68, 2.71, 28.1], [-9.92, 8.46, 28.38], [0.01, 6.24, 28.34], [-1.19, 3.45, 29.9], [-7.27, 3.23, 53.11], [-7.99, 5.7, 51.21], [-6.53, 0.76, 51.41], [-3.9, 6.93, 51.48], [-5.58, 5.1, 51.08], [-7.34, 3.16, 49.05], [-6.29, 7.58, 49.07], [-6.54, 0.77, 46.84], [-8.09, 5.6, 46.84], [-5.55, 5.12, 46.84], [-3.78, 7.05, 46.84], [-7.31, 3.19, 44.61], [-6.32, 7.55, 44.61], [-8.09, 5.61, 42.39], [-6.54, 0.78, 42.39], [-3.78, 7.06, 42.39], [-5.54, 5.13, 42.39], [-7.31, 3.19, 40.17], [-6.32, 7.54, 40.17], [-6.54, 0.77, 37.95], [-8.09, 5.6, 37.95], [-5.55, 5.12, 37.95], [-3.78, 7.05, 37.95], [-7.29, 3.23, 35.63], [-6.33, 7.52, 35.68], [-8.17, 5.53, 33.26], [-6.57, 0.74, 33.64], [-3.7, 7.08, 33.46], [-5.54, 5.15, 33.42], [-6.26, 7.68, 31.5], [-10.58, 6.14, 53.11], [0.63, 8.61, 51.21], [-9.85, 3.67, 51.41], [-9.21, 1.12, 51.48], [-8.9, 8.0, 51.08], [1.29, 6.06, 49.05], [0.34, 1.77, 49.07], [-9.86, 3.67, 46.84], [0.53, 8.51, 46.84], [-8.86, 8.03, 46.84], [-9.08, 1.24, 46.84], [1.31, 6.09, 44.61], [0.31, 1.74, 44.61], [0.54, 8.51, 42.39], [-9.86, 3.68, 42.39], [-9.08, 1.25, 42.39], [-8.86, 8.04, 42.39], [1.31, 6.09, 40.17], [0.31, 1.74, 40.17], [-9.86, 3.67, 37.95], [0.53, 8.51, 37.95], [-8.86, 8.03, 37.95], [-9.08, 1.24, 37.95], [1.35, 6.14, 35.62], [0.3, 1.71, 35.67], [0.47, 8.42, 33.26], [-9.87, 3.68, 33.62], [-9.07, 1.32, 33.48], [-8.83, 8.06, 33.43], [0.27, 1.9, 31.27], [-3.95, 0.33, 53.11], [-4.68, 2.8, 51.21], [-1.23, 6.57, 51.41], [-0.59, 4.02, 51.48], [-2.27, 2.19, 51.08], [-4.02, 0.25, 49.05], [-2.98, 4.68, 49.07], [-1.24, 6.58, 46.84], [-4.77, 2.7, 46.84], [-2.23, 2.22, 46.84], [-0.46, 4.15, 46.84], [-4.0, 0.28, 44.61], [-3.0, 4.64, 44.61], [-4.77, 2.7, 42.39], [-1.23, 6.59, 42.39], [-0.46, 4.16, 42.39], [-2.23, 2.23, 42.39], [-4.0, 0.28, 40.17], [-3.0, 4.64, 40.17], [-1.24, 6.58, 37.95], [-4.77, 2.7, 37.95], [-2.23, 2.22, 37.95], [-0.46, 4.15, 37.95], [-3.97, 0.31, 35.63], [-3.02, 4.62, 35.68], [-4.88, 2.6, 33.31], [-1.24, 6.56, 33.61], [-0.41, 4.2, 33.52], [-2.21, 2.22, 33.53], [-2.94, 4.5, 31.39]], "largest_force_eV_per_A": 0.048}, "notes_on_the_results": {"warnings": ["Spin–orbit coupling may close or invert Bi₂O₂Te's gap, so its edges may be out by a few tenths of an eV.", "The slab of BaAgP carries a field. The values are less sure for that.", "Alone, the slab of BaAgP has states deep in its gap, as a face that isn't fully reconstructed does. Its bare levels, the dipole and the work may therefore be far from a real surface's, and so may the line-up where the crystals hardly bond.", "The joined cell has rearranged, moving an atom of O in Bi₂O₂Te by 1.5 Å, and another search could end elsewhere.", "The crystals have begun to react or mix, and the values include that. These atoms have lost at least half of their shortest bonds to their own crystal, and are bonded to the other: 1 O of Bi₂O₂Te (from Bi to Ba).", "The comparison with measurements had no search of the whole zone, and took every spin–orbit shift from r²SCAN, so it doesn't test how the edges of Bi₂O₂Te are found here."], "why_null": "Values of valence_offset_eV, conduction_offset_eV, interface_dipole_eV and alignment that aren't known to be sound are left out."}, "run_times": ["structure search with the learned potential PET-MAD and D3 (210 atoms): 396 s on 16 vCPUs (AMD EPYC).", "r²SCAN+rVV10 potentials and edges of a bulk crystal in our DFT code, 2 runs (5 to 6 atoms): 5 to 8 s each on 16 vCPUs (AMD EPYC, Intel Xeon).", "HSE06 band edges of a bulk crystal in our DFT code, 2 runs (5 to 6 atoms): 6 to 8 s each on 16 vCPUs (AMD EPYC).", "r²SCAN+rVV10 relaxation of a slab in our DFT code, 2 runs (120 to 210 atoms): 174 to 1,513 s each on 16 vCPUs (AMD EPYC, Intel Xeon).", "r²SCAN+rVV10 single point of a slab in our DFT code (210 atoms): 1,791 s on 60 vCPUs (AMD EPYC).", "r²SCAN+rVV10 single point of a slab in our DFT code (120 atoms): 132 s on 16 vCPUs (AMD EPYC).", "r²SCAN+rVV10 relaxation of a slab in our DFT code (90 atoms): 354 s on 16 vCPUs (AMD EPYC).", "r²SCAN+rVV10 single point of a slab in our DFT code (90 atoms): 284 s on 16 vCPUs (AMD EPYC).", "HSE06 band edges of Bi₂O₂Te, at listed points and over the zone, in our DFT code (5 atoms): 12 s on 16 vCPUs (AMD EPYC).", "HSE06 band edges of Bi₂O₂Te over the zone, without and with spin–orbit coupling, each started from r²SCAN, in our DFT code (5 atoms): 234 s on 16 vCPUs (Intel Xeon).", "HSE06 band edges of BaAgP, at listed points and over the zone, in our DFT code (6 atoms): 13 s on 16 vCPUs (AMD EPYC)."]}